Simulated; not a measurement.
{"formula": "CoVTe4", "space_group": "Pmn2_1", "property": "magnetic ground state among collinear orders", "method": {"name": "r²SCAN+rVV10", "program": "dft", "known_error": "On metals of V to Ni other than oxides and halides in our tests, it told rightly whether a magnet has a net moment or is an antiferromagnet in 82 of 96, made strong magnets' net moments 14% too large on average, and gave moments to 13 of 22 that have no magnetic order. Its competing phases and elements may have used any of our builds. Put on one zero, their energies agreed within 0.13 meV per atom in nine of ten, but about one magnetic run in fifty ended in another state."}, "notes": ["The moments are spins alone, and a site's is that within a sphere whose radius is about 0.4 of its atom's shortest bond.", "A label such as Co1 counts that element's sites, in the structure's order.", "The values with spin–orbit coupling rest on a further run, with no atom moved and the spins started along c. All the others leave it out.", "The polarisation is averaged over about 0.1 eV.", "Moments that are too large can reverse the polarisation's sign, as they do in iron.", "In our tests, without rVV10, r²SCAN made most magnetic metals' net moments too large, a few by over half. A weak moment can be several times too large, and even a large one may not be real."], "caution": "Some of these results are doubtful; see the notes after them.", "structure": {"cell": {"a": 3.719, "b": 12.384, "c": 12.742}, "sites": [["Co", "2a", 0, 0.0362, 0], ["Co", "2a", 0, 0.2426, 0.4919], ["V", "2a", 0, 0.5522, 0.0015], ["V", "2a", 0, 0.7566, 0.4931], ["Te", "2a", 0, 0.0579, 0.3991], ["Te", "2a", 0, 0.1801, 0.8568], ["Te", "2a", 0, 0.3562, 0.1101], ["Te", "2a", 0, 0.3849, 0.6372], ["Te", "2a", 0, 0.5599, 0.3877], ["Te", "2a", 0, 0.7011, 0.8616], ["Te", "2a", 0, 0.8519, 0.0921], ["Te", "2a", 0, 0.9083, 0.6308]], "relaxed_in": "r²SCAN+rVV10", "starting_structure": "a guess, made by putting other elements into a known structure and scaling its cell"}, "values": {"magnetic_order": "ferrimagnetic", "kind_of_order_is_decided_in_this_method": false, "net_moment_μB_per_formula_unit": 0.97, "magnetisation_T": 0.077, "site_moments_μB": {"Co1": -0.33, "Co2": -0.36, "V1": 1.42, "V2": 1.47, "Te2": -0.09, "Te3": -0.09, "Te4": -0.09, "Te5": -0.1, "Te6": -0.05, "Te8": -0.05}, "spin_polarisation_at_fermi_level_percent": 14, "with_spin_orbit": {"sizes_of_spin_moments_μB": {"Co": 0.37, "V": 1.45}, "net_spin_moment_μB_per_formula_unit": 0.93}, "without_it_on_the_same_k_points": {"sizes_of_spin_moments_μB": {"Co": 0.37, "V": 1.42}, "net_spin_moment_μB_per_formula_unit": 0.87}, "list_of_orders": [{"order": "spins opposed in none of the V1–V1 pairs at 3.72 Å, none of the V1–V2 pairs at 6.74 Å, none at 6.95 Å and all at 8.76 Å", "energy_meV_per_magnetic_atom": -0.9}, {"order": "spins opposed in none of the V1–V1 pairs at 3.72 Å, all of the V1–V2 pairs at 6.74 Å, all at 6.95 Å and none at 8.76 Å", "energy_meV_per_magnetic_atom": -0.5}, {"order": "parallel spins on V1 and V2 with Co1 and Co2 opposed", "energy_meV_per_magnetic_atom": 0}, {"order": "spins opposed in all of the V1–V1 pairs at 3.72 Å, none of the V1–V2 pairs at 6.74 Å, none at 6.95 Å and half at 8.76 Å (no moment on Co)", "energy_meV_per_magnetic_atom": 15.2}]}, "ground_state": {"method": "r²SCAN+rVV10", "program": "dft", "energy_above_hull_meV_per_atom": 72}, "notes_on_the_results": {"notes": ["By their coarse meshes of k-points, the list's energies can be several meV off.", "The magnetic order is undecided, since the lowest states are too close to rank with confidence. One of them has opposed spins and no net moment, and the values are for another.", "This is the lowest state found from 71 collinear starts. The list's distances and energies, per V, are from rougher runs with fewer k-points, on the structure relaxed from parallel spins. The differences below zero are too small for those runs to tell, and the lowest had no final run. The list leaves out further states, from +2.6 up.", "By our own fit to the orders' energies, the couplings compete. So a non-collinear order, which this search leaves out, may be lower."]}}